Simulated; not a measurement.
{"material": "F-43m AlP(110) on Pnma Sb₂S₃(100)", "family": "junctions of semiconductors and insulators", "design": {"substrate": "Sb2S3", "film": "AlP", "fit": 1}, "method": "One abrupt interface between two stoichiometric slabs in vacuum, at 0 K, with the film strained to the substrate. Indices are on the axes of each space group's standard setting. Each crystal was relaxed beforehand in r²SCAN+rVV10 in VASP. The learned potential PET-MAD ranked its faces and endings, and with D3 chose the arrangement, and but for magnetic metals and some other magnets set the film's thinning and inner displacements and each slab's far face, which DFT holds as they are. r²SCAN+rVV10 in our DFT code (PAW, 480 eV, dipole correction) relaxed up to 6 Å on each side of the interface, and the same atoms of each slab alone, for up to three pairs of endings. The values are those of the pair with the highest work of separation less the cost of its two cuts, which is the potential's less what the bare slabs gain in DFT. Band edges are those of the unstrained bulk crystals in HSE06, plus any spin–orbit shift from r²SCAN in VASP, lined up by the atoms' potentials in each slab's middle, and followed to the interface along any field there.", "check_against_measurements": {"summary": "The valence offsets were compared with published measurements on 103 pairs, whatever face was measured, and the conduction offsets on 40, many of them derived from measured gaps. They were 0.91 and 0.93 eV off (root mean square). Half of the valence offsets were within 0.38 eV, but 19 missed by over 1 eV, and the worst by 3.9 eV. Sorted afterwards, those with a face that is said to be made neutral by a partly filled plane, or with a warning of a field, did no better than predicting no change, and those with a gap of over 6 eV were about 1.2 eV off. The work and the dipole are unchecked. About a fifth of the library was added after this comparison: most of its magnets, ordered alloys and semimetals, every crystal of over 24 atoms, and those with Pr, Nd or a noble gas.", "properties": {"valence offset": {"bar": "missed, with a mean error in a change of 0.92 eV, against a bar of 0.35 and 1.76 for predicting no change", "least_change_taken_as_resolved": "0.95 eV"}, "conduction offset": {"bar": "missed, with a mean error in a change of 0.70 eV, against a bar of 0.35 and 1.42 for predicting no change", "least_change_taken_as_resolved": "0.95 eV"}}}, "known_limit": "Our DFT code often warns that a k-mesh, which is shifted off Γ, lacks the crystal's symmetry. For 107 bulk crystals with that warning, the HSE06 gaps were within 0.1 eV of VASP's. Its effect on the slabs is untested.", "warnings": ["Nothing tests how far the two crystals would react in time, or whether this interface could be grown. Other faces, endings or oxygen contents can give very different values."], "substrate": {"formula": "Sb2S3", "space_group": "Pnma", "lattice_lengths_A": [11.443, 3.839, 11.22], "face": "(100)", "cells_in_the_ending": 1, "outer_planes_before_relaxing": "S, SbS at 0.8 Å, SbS at 1.9 Å, SbS at 2.8 Å", "on_the_relaxed_bare_face": "each element's outermost atom lies at a depth of 0.0 Å for S and 0.7 Å for Sb", "hse06_gap_eV": 1.78, "r2scan_rvv10_gap_without_spin_orbit_coupling_eV": 1.47, "spin_orbit_coupling_included": true, "bare_ionisation_energy_eV": 5.78, "bare_electron_affinity_eV": 4.0}, "film": {"formula": "AlP", "space_group": "F-43m", "lattice_lengths_A": [5.464, 5.464, 5.464], "face": "(110)", "cells_in_the_ending": 1, "outer_planes_before_relaxing": "AlP, AlP at 1.9 Å", "on_the_relaxed_bare_face": "each element's outermost atom lies at a depth of 0.0 Å for P and 0.6 Å for Al", "note": "The lattice lengths are the unstrained crystal's, and the bare levels the strained film's.", "hse06_gap_eV": 2.27, "r2scan_rvv10_gap_without_spin_orbit_coupling_eV": 1.86, "spin_orbit_coupling_included": false, "bare_ionisation_energy_eV": 6.35, "bare_electron_affinity_eV": 4.09}, "fit": "2 cells of AlP(110) on 1 of Sb₂S₃(100), with [1-10] along [010], in 43.1 Å² and 80 atoms; the film is strained by +2.7% and −0.6% in the plane and −0.8% along its normal", "values": {"valence_offset_eV": 0.12, "conduction_offset_eV": 0.6, "work_of_separation_J_per_m2": 0.46, "shortest_distance_across_A": 2.38, "interface_dipole_eV": 0.69, "alignment": "between types I and II, as the two valence edges are nearly level"}, "standard_errors": {}, "definitions": {"valence_offset_eV": "The film's valence edge less the substrate's.", "conduction_offset_eV": "The film's conduction edge less the substrate's.", "work_of_separation_J_per_m2": "The energy to part the interface into two relaxed slabs, with the film still strained.", "shortest_distance_across_A": "The shortest distance between an atom of the substrate and one of the film.", "interface_dipole_eV": "How far joining raises the film's levels against the substrate's, from where a common vacuum level puts them."}, "search": ["the learned potential PET-MAD, with D3's dispersion, relaxed 32 placings, and has a work of separation of 0.47 J/m² for this one", "Sb₂S₃ ends, before relaxing and in one cell of its face, in S, SbS at 0.8 Å, SbS at 1.9 Å, SbS at 2.8 Å", "AlP ends, before relaxing and in one cell of its face, in AlP, AlP at 1.9 Å"], "other_endings": [], "bonding": "shortest distance across 2.38 Å (Al–S, the film's atom first); contacts within 1.17 times their covalent radii and 0.7 Å of both atoms' shortest: Al–S 2.3 per nm² at 2.38 Å", "structure": {"cell_A": [[3.839, 0.0, 0.0], [0.0, 11.22, 0.0], [0.0, 0.0, 56.0]], "symbols": "S Sb S S Sb Sb S S Sb S S Sb S S Sb Sb S S Sb S S Sb S S Sb Sb S S Sb S S Sb S S Sb Sb S S Sb S Al P Al P Al P Al P Al P Al P Al P Al P Al P Al P Al P Al P Al P Al P Al P Al P Al P Al P Al P Al P", "substrate_atoms": 40, "positions_from_the_learned_potential_A": [[0.95, 2.08, 7.11], [2.87, 0.43, 7.79], [2.87, 4.95, 7.85], [0.96, 9.77, 8.92], [0.95, 3.83, 9.03], [2.87, 7.6, 9.78], [2.87, 1.31, 10.07], [0.95, 6.25, 10.82], [0.95, 10.8, 11.16], [2.87, 9.02, 11.83], [0.96, 3.47, 12.84], [2.88, 5.22, 13.49], [2.88, 0.68, 13.76], [0.96, 6.98, 14.61], [0.96, 1.95, 14.85], [2.88, 9.27, 15.51], [2.88, 4.24, 15.75], [0.96, 10.54, 16.6], [0.96, 6.0, 16.87], [2.88, 7.75, 17.53], [0.96, 2.14, 18.56], [2.88, 0.39, 19.21], [2.88, 4.93, 19.48], [0.96, 9.85, 20.33], [0.96, 3.66, 20.57], [2.88, 7.56, 21.23], [2.88, 1.37, 21.48], [0.96, 6.29, 22.32], [0.96, 10.83, 22.6], [2.88, 9.08, 23.25], [0.96, 3.61, 24.36], [2.88, 5.48, 25.16], [2.88, 0.8, 25.21], [0.96, 6.99, 26.3], [0.96, 2.26, 26.38], [2.87, 9.85, 26.57], [2.88, 4.13, 27.29], [0.96, 10.52, 28.03], [0.96, 5.92, 28.69], [2.88, 7.55, 29.43], [0.96, 3.54, 48.28], [2.88, 2.42, 48.89], [2.89, 1.15, 46.9], [0.97, 5.36, 46.82], [0.96, 3.94, 44.89], [2.88, 2.53, 44.93], [2.88, 1.15, 43.0], [0.96, 5.36, 43.0], [0.96, 3.95, 41.08], [2.88, 2.55, 41.08], [2.88, 1.15, 39.17], [0.96, 5.36, 39.17], [0.96, 3.95, 37.25], [2.88, 2.55, 37.25], [2.88, 1.13, 35.37], [0.96, 5.35, 35.33], [0.96, 3.93, 33.4], [2.88, 2.55, 33.45], [2.88, 0.73, 32.0], [0.96, 5.31, 31.52], [0.96, 9.15, 48.28], [2.88, 8.03, 48.89], [2.89, 6.76, 46.9], [0.97, 10.97, 46.82], [0.96, 9.55, 44.89], [2.88, 8.14, 44.93], [2.88, 6.76, 43.0], [0.96, 10.97, 43.0], [0.96, 9.56, 41.08], [2.88, 8.16, 41.08], [2.88, 6.76, 39.17], [0.96, 10.97, 39.17], [0.96, 9.56, 37.25], [2.88, 8.16, 37.25], [2.88, 6.76, 35.32], [0.96, 10.95, 35.34], [0.96, 9.57, 33.37], [2.88, 8.18, 33.41], [2.88, 6.64, 31.61], [0.95, 10.85, 31.39]], "relaxed_positions_A": [[0.95, 2.08, 7.11], [2.87, 0.43, 7.79], [2.87, 4.95, 7.85], [0.96, 9.77, 8.92], [0.95, 3.83, 9.03], [2.87, 7.6, 9.78], [2.87, 1.31, 10.07], [0.95, 6.25, 10.82], [0.95, 10.8, 11.16], [2.87, 9.02, 11.83], [0.96, 3.47, 12.84], [2.88, 5.22, 13.49], [2.88, 0.68, 13.76], [0.96, 6.98, 14.61], [0.96, 1.95, 14.85], [2.88, 9.27, 15.51], [2.88, 4.24, 15.75], [0.96, 10.54, 16.6], [0.96, 6.0, 16.87], [2.88, 7.75, 17.53], [0.96, 2.14, 18.56], [2.88, 0.39, 19.21], [2.88, 4.93, 19.48], [0.96, 9.85, 20.33], [0.96, 3.66, 20.57], [2.88, 7.56, 21.23], [2.88, 1.37, 21.48], [0.96, 6.29, 22.32], [0.96, 10.83, 22.6], [2.88, 9.08, 23.25], [0.96, 3.58, 24.34], [2.88, 5.46, 25.13], [2.88, 0.75, 25.2], [0.96, 6.98, 26.26], [0.96, 2.24, 26.36], [2.88, 9.84, 26.6], [2.88, 4.11, 27.26], [0.96, 10.54, 28.06], [0.96, 5.95, 28.68], [2.88, 7.56, 29.43], [0.96, 3.55, 48.31], [2.88, 2.43, 48.92], [2.88, 1.15, 46.93], [0.96, 5.36, 46.84], [0.96, 3.94, 44.91], [2.88, 2.53, 44.95], [2.88, 1.15, 43.02], [0.96, 5.36, 43.02], [0.96, 3.96, 41.11], [2.88, 2.56, 41.11], [2.88, 1.15, 39.19], [0.96, 5.36, 39.19], [0.96, 3.96, 37.27], [2.88, 2.56, 37.27], [2.88, 1.14, 35.39], [0.96, 5.35, 35.34], [0.96, 3.95, 33.4], [2.88, 2.56, 33.46], [2.88, 0.75, 31.99], [0.96, 5.32, 31.51], [0.96, 9.16, 48.31], [2.88, 8.04, 48.92], [2.88, 6.76, 46.93], [0.96, 10.97, 46.84], [0.96, 9.55, 44.91], [2.88, 8.14, 44.95], [2.88, 6.76, 43.02], [0.96, 10.97, 43.02], [0.96, 9.57, 41.11], [2.88, 8.17, 41.11], [2.88, 6.76, 39.19], [0.96, 10.97, 39.19], [0.96, 9.57, 37.27], [2.88, 8.17, 37.27], [2.88, 6.77, 35.34], [0.96, 10.96, 35.35], [0.96, 9.58, 33.38], [2.88, 8.19, 33.43], [2.88, 6.66, 31.63], [0.96, 10.85, 31.39]], "largest_force_eV_per_A": 0.035}, "run_times": ["structure search with the learned potential PET-MAD and D3 (80 atoms): 143 s on 16 vCPUs (Intel Xeon).", "r²SCAN+rVV10 potentials and edges of a bulk crystal in our DFT code, 2 runs (2 to 20 atoms): 6 to 12 s each on 16 vCPUs (AMD EPYC).", "HSE06 band edges of a bulk crystal in our DFT code, 2 runs (2 to 20 atoms): 4 to 18 s each on 16 vCPUs (AMD EPYC).", "r²SCAN+rVV10 relaxation of a slab in our DFT code, 3 runs (40 to 80 atoms): 35 to 139 s each on 16 vCPUs (Intel Xeon).", "r²SCAN+rVV10 single point of a slab in our DFT code, 3 runs (40 to 80 atoms): 18 to 120 s each on 16 vCPUs (Intel Xeon)."]}